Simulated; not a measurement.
{"material": "F-43m BN(110) on Pna2₁ MgSiN₂(010)", "family": "junctions of semiconductors and insulators", "design": {"substrate": "MgSiN2", "film": "BN F-43m", "fit": 1}, "method": "One abrupt interface between two stoichiometric slabs in vacuum, at 0 K, with the film strained to the substrate. Indices are on the axes of each space group's standard setting. Each crystal was relaxed beforehand in r²SCAN+rVV10 in VASP. The learned potential PET-MAD ranked its faces and endings, and with D3 chose the arrangement, and but for magnetic metals and some other magnets set the film's thinning and inner displacements and each slab's far face, which DFT holds as they are. r²SCAN+rVV10 in our DFT code (PAW, 480 eV, dipole correction) relaxed up to 6 Å on each side of the interface, and the same atoms of each slab alone, for up to three pairs of endings. The values are those of the pair with the highest work of separation less the cost of its two cuts, which is the potential's less what the bare slabs gain in DFT. Band edges are those of the unstrained bulk crystals in HSE06, plus any spin–orbit shift from r²SCAN in VASP, lined up by the atoms' potentials in each slab's middle, and followed to the interface along any field there.", "check_against_measurements": {"summary": "The valence offsets were compared with published measurements on 103 pairs, whatever face was measured, and the conduction offsets on 40, many of them derived from measured gaps. They were 0.91 and 0.93 eV off (root mean square). Half of the valence offsets were within 0.38 eV, but 19 missed by over 1 eV, and the worst by 3.9 eV. Sorted afterwards, those with a face that is said to be made neutral by a partly filled plane, or with a warning of a field, did no better than predicting no change, and those with a gap of over 6 eV were about 1.2 eV off. The work and the dipole are unchecked. About a fifth of the library was added after this comparison: most of its magnets, ordered alloys and semimetals, every crystal of over 24 atoms, and those with Pr, Nd or a noble gas.", "properties": {"valence offset": {"bar": "missed, with a mean error in a change of 0.92 eV, against a bar of 0.35 and 1.76 for predicting no change", "least_change_taken_as_resolved": "0.95 eV"}, "conduction offset": {"bar": "missed, with a mean error in a change of 0.70 eV, against a bar of 0.35 and 1.42 for predicting no change", "least_change_taken_as_resolved": "0.95 eV"}}}, "known_limit": "Our DFT code often warns that a k-mesh, which is shifted off Γ, lacks the crystal's symmetry. For 107 bulk crystals with that warning, the HSE06 gaps were within 0.1 eV of VASP's. Its effect on the slabs is untested.", "warnings": ["Nothing tests how far the two crystals would react in time, or whether this interface could be grown. Other faces, endings or oxygen contents can give very different values."], "substrate": {"formula": "MgSiN2", "space_group": "Pna2_1", "lattice_lengths_A": [5.261, 6.445, 4.974], "face": "(010)", "cells_in_the_ending": 1, "outer_planes_before_relaxing": "MgSiN, N at 0.4 Å, MgSiN at 1.7 Å, N at 2.0 Å", "on_the_relaxed_bare_face": "each element's outermost atom lies at a depth of 0.0 Å for N, 0.2 Å for Mg and 0.5 Å for Si", "hse06_gap_eV": 5.59, "r2scan_rvv10_gap_without_spin_orbit_coupling_eV": 4.77, "spin_orbit_coupling_included": false, "bare_ionisation_energy_eV": 6.52, "bare_electron_affinity_eV": 0.94}, "film": {"formula": "BN", "space_group": "F-43m", "lattice_lengths_A": [3.611, 3.611, 3.611], "face": "(110)", "cells_in_the_ending": 1, "outer_planes_before_relaxing": "BN, BN at 1.3 Å, BN at 2.6 Å", "on_the_relaxed_bare_face": "each element's outermost atom lies at a depth of 0.0 Å for N and 0.2 Å for B", "note": "The lattice lengths are the unstrained crystal's, and the bare levels the strained film's.", "hse06_gap_eV": 5.79, "r2scan_rvv10_gap_without_spin_orbit_coupling_eV": 4.96, "spin_orbit_coupling_included": false, "bare_ionisation_energy_eV": 7.88, "bare_electron_affinity_eV": 2.09}, "fit": "6 cells of BN(110) on 2 of MgSiN₂(010), with [1-10] along [001], in 52.3 Å² and 228 atoms; the film is strained by −2.6% and −2.9% in the plane and +0.7% along its normal", "values": {"valence_offset_eV": -0.0, "conduction_offset_eV": 0.2, "work_of_separation_J_per_m2": 0.93, "shortest_distance_across_A": 1.46, "interface_dipole_eV": 1.35, "alignment": "between types I and II, as the two valence edges are nearly level"}, "standard_errors": {"work_of_separation_J_per_m2": 0.05, "valence_offset_eV": 0.31, "conduction_offset_eV": 0.31, "interface_dipole_eV": 0.32, "shortest_distance_across_A": 0.02}, "definitions": {"valence_offset_eV": "The film's valence edge less the substrate's.", "conduction_offset_eV": "The film's conduction edge less the substrate's.", "work_of_separation_J_per_m2": "The energy to part the interface into two relaxed slabs, with the film still strained.", "shortest_distance_across_A": "The shortest distance between an atom of the substrate and one of the film.", "interface_dipole_eV": "How far joining raises the film's levels against the substrate's, from where a common vacuum level puts them.", "standard_errors": "Rough allowances for tied endings, a field in a slab, charge in r²SCAN's bands or a semimetal's gap on the k-mesh. They aren't statistical, and leave out the method's own error."}, "search": ["the learned potential PET-MAD, with D3's dispersion, relaxed 32 placings of 2 pairs of endings, and has a work of separation of 1.03 J/m² for this one", "MgSiN₂ ends, before relaxing and in one cell of its face, in MgSiN, N at 0.4 Å, MgSiN at 1.7 Å, N at 2.0 Å", "BN ends, before relaxing and in one cell of its face, in BN, BN at 1.3 Å, BN at 2.6 Å"], "other_endings": ["in the same DFT with MgSiN₂ ending in another arrangement of the same planes, which ranks 0.07 J/m² behind: valence offset +0.62 eV, conduction offset +0.82 eV, dipole +2.00 eV and work of separation 1.04 J/m², with a bare ionisation energy of 6.50 eV for MgSiN₂ and B–N nearest across (its joined cell's furthest atom, of B, moved 1.06 Å)", "another pair of endings ties with the first, in this ranking or in the potential's alone, so its values could have come first"], "bonding": "shortest distance across 1.46 Å (B–N, the film's atom first); contacts within 1.17 times their covalent radii and 0.7 Å of both atoms' shortest: B–N 3.8 per nm² at 1.46–1.58 Å, N–Si 1.9 per nm² at 1.82 Å, N–Mg 3.8 per nm² at 2.14–2.35 Å, B–Mg 3.8 per nm² at 2.52–2.53 Å", "structure": {"cell_A": [[4.974, 0.0, 0.0], [0.0, 10.522, 0.0], [0.0, 0.0, 46.08]], "symbols": "N Si Mg N N Mg Si N N Si Mg N N Mg Si N N Si Mg N N Mg Si N N Si Mg N N Mg Si N N Si Mg N N Mg Si N N Si Mg N N Mg Si N N Si Mg N N Mg Si N N Si Mg N N Mg Si N N Si Mg N N Mg Si N N Si Mg N N Mg Si N N Si Mg N N Mg Si N N Si Mg N N Mg Si N B N B N B N B N B N B N B N B N B N B N B N B N B N B N B N B N B N B N B N B N B N B N B N B N B N B N B N B N B N B N B N B N B N B N B N B N B N B N B N B N B N B N B N B N B N B N B N B N B N B N B N B N B N B N B N B N B N B N B N B N B N B N B N B N B N B N", "substrate_atoms": 96, "positions_from_the_learned_potential_A": [[2.89, 2.1, 6.6], [2.35, 0.65, 7.1], [4.92, 2.17, 6.76], [0.72, 0.27, 7.0], [3.2, 4.99, 8.23], [2.48, 3.12, 8.34], [4.93, 4.89, 8.4], [0.38, 3.2, 8.58], [0.38, 0.57, 9.82], [4.91, 2.27, 10.0], [2.49, 0.45, 10.06], [3.18, 2.39, 10.19], [0.7, 2.89, 11.42], [4.97, 4.82, 11.6], [2.42, 3.0, 11.62], [2.87, 4.69, 11.81], [2.87, 2.06, 13.03], [2.42, 0.37, 13.22], [4.97, 2.19, 13.24], [0.69, 0.26, 13.42], [3.18, 5.0, 14.65], [2.48, 3.07, 14.82], [4.91, 4.89, 14.84], [0.38, 3.2, 15.03], [0.38, 0.57, 16.25], [4.91, 2.26, 16.45], [2.48, 0.44, 16.46], [3.18, 2.37, 16.64], [0.69, 2.89, 17.87], [4.97, 4.82, 18.05], [2.42, 3.0, 18.06], [2.87, 4.69, 18.26], [2.87, 2.06, 19.48], [2.41, 0.36, 19.68], [4.96, 2.19, 19.66], [0.69, 0.28, 19.85], [3.2, 5.04, 21.12], [2.49, 3.09, 21.18], [4.94, 4.94, 21.31], [0.38, 3.24, 21.45], [0.4, 0.58, 22.67], [4.93, 2.23, 22.81], [2.46, 0.29, 22.98], [3.2, 2.2, 22.94], [0.72, 2.95, 24.19], [0.15, 4.89, 24.49], [2.35, 3.06, 24.05], [3.08, 4.47, 24.49], [2.89, 7.36, 6.6], [2.35, 5.91, 7.1], [4.92, 7.43, 6.76], [0.72, 5.53, 7.0], [3.2, 10.25, 8.23], [2.48, 8.38, 8.34], [4.93, 10.15, 8.4], [0.38, 8.46, 8.58], [0.38, 5.84, 9.82], [4.91, 7.53, 10.0], [2.49, 5.71, 10.06], [3.18, 7.65, 10.19], [0.7, 8.15, 11.42], [4.97, 10.08, 11.6], [2.42, 8.26, 11.62], [2.87, 9.95, 11.81], [2.87, 7.32, 13.03], [2.42, 5.63, 13.22], [4.97, 7.45, 13.24], [0.69, 5.52, 13.42], [3.18, 10.26, 14.65], [2.48, 8.33, 14.82], [4.91, 10.15, 14.84], [0.38, 8.46, 15.03], [0.38, 5.83, 16.25], [4.91, 7.52, 16.45], [2.48, 5.7, 16.46], [3.18, 7.63, 16.64], [0.69, 8.15, 17.87], [4.97, 10.08, 18.05], [2.42, 8.26, 18.06], [2.87, 9.95, 18.26], [2.87, 7.32, 19.48], [2.43, 5.65, 19.67], [4.96, 7.44, 19.65], [0.71, 5.52, 19.87], [3.16, 10.24, 21.1], [2.47, 8.31, 21.3], [4.9, 10.15, 21.26], [0.32, 8.45, 21.38], [0.44, 5.91, 22.73], [4.94, 7.64, 22.9], [2.56, 5.81, 22.94], [3.23, 7.69, 23.27], [0.78, 8.5, 24.06], [4.94, 10.25, 24.55], [2.35, 8.49, 24.58], [2.96, 10.03, 24.96], [0.72, 0.38, 39.24], [1.97, 1.04, 39.48], [1.97, 1.95, 38.2], [0.72, 2.81, 38.18], [0.73, 3.7, 36.86], [1.97, 1.08, 36.88], [1.97, 1.95, 35.6], [0.72, 2.83, 35.6], [0.73, 0.19, 34.31], [1.97, 1.07, 34.31], [1.97, 1.95, 33.03], [0.72, 2.83, 33.03], [0.73, 3.7, 31.74], [1.97, 1.07, 31.74], [1.97, 1.95, 30.46], [0.72, 2.83, 30.46], [0.72, 3.7, 29.19], [1.95, 1.07, 29.17], [2.0, 2.0, 27.8], [0.69, 2.85, 27.82], [0.68, 3.92, 26.8], [1.94, 1.11, 26.58], [0.72, 7.39, 39.24], [1.97, 8.06, 39.48], [1.97, 8.96, 38.2], [0.72, 9.83, 38.18], [0.73, 0.19, 36.86], [1.97, 8.09, 36.88], [1.97, 8.96, 35.6], [0.72, 9.84, 35.6], [0.73, 7.21, 34.31], [1.97, 8.09, 34.31], [1.97, 8.96, 33.03], [0.72, 9.84, 33.03], [0.73, 0.19, 31.74], [1.97, 8.09, 31.74], [1.97, 8.96, 30.46], [0.72, 9.84, 30.46], [0.72, 0.22, 29.22], [1.97, 8.09, 29.17], [1.98, 9.11, 28.09], [0.73, 9.81, 27.84], [0.72, 0.42, 26.82], [2.07, 7.62, 26.16], [0.72, 3.89, 39.24], [1.97, 4.55, 39.48], [1.97, 5.46, 38.2], [0.72, 6.32, 38.18], [0.73, 7.21, 36.86], [1.97, 4.58, 36.88], [1.97, 5.45, 35.6], [0.72, 6.33, 35.6], [0.73, 3.7, 34.31], [1.97, 4.58, 34.31], [1.97, 5.45, 33.03], [0.72, 6.33, 33.03], [0.73, 7.21, 31.74], [1.97, 4.58, 31.74], [1.97, 5.45, 30.46], [0.72, 6.33, 30.46], [0.72, 7.21, 29.21], [1.97, 4.57, 29.19], [1.97, 5.44, 27.93], [0.75, 6.35, 27.92], [0.78, 7.29, 26.74], [1.89, 4.67, 26.62], [3.21, 0.38, 39.24], [4.46, 1.04, 39.48], [4.46, 1.95, 38.2], [3.21, 2.81, 38.18], [3.21, 3.7, 36.86], [4.45, 1.08, 36.88], [4.46, 1.95, 35.6], [3.21, 2.83, 35.6], [3.21, 0.19, 34.31], [4.45, 1.07, 34.31], [4.46, 1.95, 33.03], [3.21, 2.83, 33.03], [3.21, 3.7, 31.74], [4.45, 1.07, 31.74], [4.46, 1.95, 30.46], [3.21, 2.83, 30.46], [3.22, 3.66, 29.13], [4.46, 1.06, 29.15], [4.39, 1.98, 27.78], [3.21, 2.79, 27.94], [3.12, 4.51, 25.95], [4.42, 1.0, 26.49], [3.21, 7.39, 39.24], [4.46, 8.06, 39.48], [4.46, 8.96, 38.2], [3.21, 9.83, 38.18], [3.21, 0.19, 36.86], [4.45, 8.09, 36.88], [4.46, 8.96, 35.6], [3.21, 9.84, 35.6], [3.21, 7.21, 34.31], [4.45, 8.09, 34.31], [4.46, 8.96, 33.03], [3.21, 9.84, 33.03], [3.21, 0.19, 31.74], [4.45, 8.09, 31.74], [4.46, 8.96, 30.46], [3.21, 9.84, 30.46], [3.22, 0.21, 29.16], [4.46, 8.09, 29.18], [4.45, 8.93, 27.85], [3.21, 9.78, 27.82], [3.11, 0.26, 26.31], [4.51, 7.98, 26.57], [3.21, 3.89, 39.24], [4.46, 4.55, 39.48], [4.46, 5.46, 38.2], [3.21, 6.32, 38.18], [3.21, 7.21, 36.86], [4.45, 4.58, 36.88], [4.46, 5.45, 35.6], [3.21, 6.33, 35.6], [3.21, 3.7, 34.31], [4.45, 4.58, 34.31], [4.46, 5.45, 33.03], [3.21, 6.33, 33.03], [3.21, 7.21, 31.74], [4.45, 4.58, 31.74], [4.46, 5.45, 30.46], [3.21, 6.33, 30.46], [3.23, 7.21, 29.21], [4.46, 4.58, 29.17], [4.46, 5.47, 27.91], [3.22, 6.33, 27.93], [3.29, 7.27, 26.8], [4.44, 4.72, 26.54]], "relaxed_positions_A": [[2.89, 2.1, 6.6], [2.35, 0.65, 7.1], [4.92, 2.17, 6.76], [0.72, 0.27, 7.0], [3.2, 4.99, 8.23], [2.48, 3.12, 8.34], [4.93, 4.89, 8.4], [0.38, 3.2, 8.58], [0.38, 0.57, 9.82], [4.91, 2.27, 10.0], [2.49, 0.45, 10.06], [3.18, 2.39, 10.19], [0.7, 2.89, 11.42], [4.97, 4.82, 11.6], [2.42, 3.0, 11.62], [2.87, 4.69, 11.81], [2.87, 2.06, 13.03], [2.42, 0.37, 13.22], [4.97, 2.19, 13.24], [0.69, 0.26, 13.42], [3.18, 5.0, 14.65], [2.48, 3.07, 14.82], [4.91, 4.89, 14.84], [0.38, 3.2, 15.03], [0.38, 0.57, 16.25], [4.91, 2.26, 16.45], [2.48, 0.44, 16.46], [3.18, 2.37, 16.64], [0.69, 2.89, 17.87], [4.97, 4.82, 18.05], [2.42, 3.0, 18.06], [2.87, 4.69, 18.26], [2.87, 2.06, 19.48], [2.41, 0.36, 19.68], [4.96, 2.19, 19.67], [0.68, 0.27, 19.85], [3.19, 5.05, 21.14], [2.48, 3.09, 21.21], [4.94, 4.94, 21.32], [0.37, 3.23, 21.45], [0.4, 0.57, 22.65], [4.93, 2.23, 22.81], [2.45, 0.29, 22.98], [3.2, 2.19, 22.94], [0.73, 2.92, 24.19], [0.16, 4.85, 24.51], [2.36, 2.98, 24.13], [3.11, 4.41, 24.54], [2.89, 7.36, 6.6], [2.35, 5.91, 7.1], [4.92, 7.43, 6.76], [0.72, 5.53, 7.0], [3.2, 10.25, 8.23], [2.48, 8.38, 8.34], [4.93, 10.15, 8.4], [0.38, 8.46, 8.58], [0.38, 5.84, 9.82], [4.91, 7.53, 10.0], [2.49, 5.71, 10.06], [3.18, 7.65, 10.19], [0.7, 8.15, 11.42], [4.97, 10.08, 11.6], [2.42, 8.26, 11.62], [2.87, 9.95, 11.81], [2.87, 7.32, 13.03], [2.42, 5.63, 13.22], [4.97, 7.45, 13.24], [0.69, 5.52, 13.42], [3.18, 10.26, 14.65], [2.48, 8.33, 14.82], [4.91, 10.15, 14.84], [0.38, 8.46, 15.03], [0.38, 5.83, 16.25], [4.91, 7.52, 16.45], [2.48, 5.7, 16.46], [3.18, 7.63, 16.64], [0.69, 8.15, 17.87], [4.97, 10.08, 18.05], [2.42, 8.26, 18.06], [2.87, 9.95, 18.26], [2.87, 7.32, 19.48], [2.43, 5.64, 19.68], [4.96, 7.44, 19.66], [0.7, 5.52, 19.87], [3.16, 10.23, 21.1], [2.48, 8.29, 21.33], [4.89, 10.13, 21.26], [0.33, 8.44, 21.4], [0.45, 5.9, 22.75], [4.96, 7.63, 22.92], [2.57, 5.77, 22.98], [3.25, 7.67, 23.3], [0.8, 8.52, 24.06], [4.94, 10.27, 24.55], [2.37, 8.5, 24.59], [2.96, 10.06, 24.97], [0.76, 0.41, 39.27], [2.0, 1.07, 39.51], [2.0, 1.98, 38.23], [0.76, 2.84, 38.21], [0.76, 3.73, 36.89], [2.0, 1.1, 36.91], [2.0, 1.97, 35.63], [0.76, 2.85, 35.63], [0.76, 0.22, 34.34], [2.0, 1.1, 34.34], [2.0, 1.97, 33.06], [0.76, 2.85, 33.06], [0.76, 3.73, 31.77], [2.0, 1.1, 31.77], [2.0, 1.97, 30.49], [0.76, 2.85, 30.49], [0.75, 3.73, 29.2], [1.99, 1.1, 29.2], [2.03, 2.04, 27.83], [0.73, 2.88, 27.85], [0.71, 3.95, 26.81], [1.97, 1.15, 26.59], [0.76, 7.42, 39.27], [2.0, 8.08, 39.51], [2.0, 8.99, 38.23], [0.76, 9.86, 38.21], [0.76, 0.22, 36.89], [2.0, 8.12, 36.91], [2.0, 8.99, 35.63], [0.76, 9.87, 35.63], [0.76, 7.23, 34.34], [2.0, 8.12, 34.34], [2.0, 8.99, 33.06], [0.76, 9.87, 33.06], [0.76, 0.22, 31.77], [2.0, 8.12, 31.77], [2.0, 8.99, 30.49], [0.76, 9.87, 30.49], [0.75, 0.25, 29.24], [2.0, 8.12, 29.2], [2.01, 9.13, 28.09], [0.77, 9.85, 27.86], [0.75, 0.47, 26.83], [2.1, 7.66, 26.19], [0.76, 3.91, 39.27], [2.0, 4.58, 39.51], [2.0, 5.48, 38.23], [0.76, 6.35, 38.21], [0.76, 7.24, 36.89], [2.0, 4.61, 36.91], [2.0, 5.48, 35.63], [0.76, 6.36, 35.63], [0.76, 3.73, 34.34], [2.0, 4.61, 34.34], [2.0, 5.48, 33.06], [0.76, 6.36, 33.06], [0.76, 7.23, 31.77], [2.0, 4.61, 31.77], [2.0, 5.48, 30.49], [0.76, 6.36, 30.49], [0.75, 7.24, 29.23], [2.0, 4.6, 29.21], [2.0, 5.48, 27.95], [0.78, 6.38, 27.95], [0.81, 7.31, 26.77], [1.91, 4.71, 26.64], [3.24, 0.41, 39.27], [4.49, 1.07, 39.51], [4.49, 1.98, 38.23], [3.24, 2.84, 38.21], [3.24, 3.73, 36.89], [4.49, 1.1, 36.91], [4.49, 1.97, 35.63], [3.24, 2.85, 35.63], [3.24, 0.22, 34.34], [4.49, 1.1, 34.34], [4.49, 1.97, 33.06], [3.24, 2.85, 33.06], [3.24, 3.73, 31.77], [4.49, 1.1, 31.77], [4.49, 1.97, 30.49], [3.24, 2.85, 30.49], [3.24, 3.69, 29.15], [4.49, 1.09, 29.17], [4.43, 2.01, 27.81], [3.24, 2.82, 27.94], [3.15, 4.5, 25.99], [4.47, 1.02, 26.48], [3.24, 7.42, 39.27], [4.49, 8.08, 39.51], [4.49, 8.99, 38.23], [3.24, 9.86, 38.21], [3.24, 0.22, 36.89], [4.49, 8.12, 36.91], [4.49, 8.99, 35.63], [3.24, 9.87, 35.63], [3.24, 7.23, 34.34], [4.49, 8.12, 34.34], [4.49, 8.99, 33.06], [3.24, 9.87, 33.06], [3.24, 0.22, 31.77], [4.49, 8.12, 31.77], [4.49, 8.99, 30.49], [3.24, 9.87, 30.49], [3.24, 0.24, 29.18], [4.49, 8.13, 29.21], [4.48, 8.98, 27.86], [3.23, 9.82, 27.83], [3.15, 0.28, 26.35], [4.54, 8.03, 26.61], [3.24, 3.91, 39.27], [4.49, 4.58, 39.51], [4.49, 5.48, 38.23], [3.24, 6.35, 38.21], [3.24, 7.24, 36.89], [4.49, 4.61, 36.91], [4.49, 5.48, 35.63], [3.24, 6.36, 35.63], [3.24, 3.73, 34.34], [4.49, 4.61, 34.34], [4.49, 5.48, 33.06], [3.24, 6.36, 33.06], [3.24, 7.23, 31.77], [4.49, 4.61, 31.77], [4.49, 5.48, 30.49], [3.24, 6.36, 30.49], [3.26, 7.24, 29.23], [4.49, 4.61, 29.2], [4.49, 5.49, 27.93], [3.25, 6.36, 27.96], [3.32, 7.3, 26.82], [4.48, 4.76, 26.55]], "largest_force_eV_per_A": 0.139}, "run_times": ["structure search with the learned potential PET-MAD and D3 (228 atoms): 1,305 s on 16 vCPUs (AMD EPYC).", "r²SCAN+rVV10 potentials and edges of a bulk crystal in our DFT code, 2 runs (2 to 16 atoms): 5 to 6 s each on 16 vCPUs (AMD EPYC).", "HSE06 band edges of a bulk crystal in our DFT code, 2 runs (2 to 16 atoms): 6 to 16 s each on 16 vCPUs (AMD EPYC).", "r²SCAN+rVV10 relaxation of a slab in our DFT code, 5 runs (96 to 228 atoms): 71 to 970 s each on 16 vCPUs (AMD EPYC, Intel Xeon).", "r²SCAN+rVV10 single point of a slab in our DFT code, 5 runs (96 to 228 atoms): 28 to 118 s each on 16 vCPUs (Intel Xeon)."]}